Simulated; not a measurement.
{"property": "nucleation of a metal on a surface: a small cluster, flat against heaped", "metal": "Ag", "atoms": 5, "substrate": "bare α-Al₂O₃(0001)", "series": ["Ag clusters on bare α-Al₂O₃(0001), by the number of atoms", "Clusters of 5 atoms on bare α-Al₂O₃(0001), by the metal", "Clusters of 5 Ag atoms, by the substrate"], "slab": "The slab was cut from the bulk crystal, with 4 Al–O₃–Al layers, of which the lowest is held. Its back is bare and relaxed. Its cell has 140 atoms.", "method": "Plane-wave PAW DFT, with a dipole correction, a 2×2 k-mesh and 0.03 eV of Gaussian smearing, from which the energies are extrapolated to none. r²SCAN+rVV10 (cutoff 570 eV) chose the structures. PBEsol (510 eV) and rev-vdW-DF2 (510 eV) relaxed those again wherever they give a value, with no wider search. All are on r²SCAN+rVV10's lattice. In the DFT code each final energy had a search for lower electronic states with collinear spins, which doesn't try every magnetic order. There is no spin–orbit, zero-point or thermal term, and no vibrations were calculated. The free atom is in each method's lowest state, which needn't be the real atom's.", "search": "The learned potentials PET-MAD-S v1.6.0 and PET-OMat-S v1.0.0 (with D3) and a third one relaxed 470 random, grown and altered starts, and any that split or came within 4.3 Å of its periodic image was dropped. r²SCAN+rVV10 at 450 eV on a 1×1 k-mesh shifted off Γ began to relax 23 of their low structures, and went on with 7, of which 3 had the full settings. A potential also chose some of the relaxations' steps, but every structure here ends on DFT's own forces (at most 0.06 eV/Å, or 0.08 in the other relaxed methods).", "definitions": "A cluster is heaped if an atom sits on top of others, or stands over 1.2 Å above one and clearly further from the slab, so an upright one counts. Any other is called flat, and can be tilted, puckered or even three-dimensional. Either may be a saddle. One under which a bond of the slab has parted counts apart, as reacted. Reactions, alloying and defects weren't searched for. But for their difference, the energies are of the lower of flat and heaped, and a positive binding is a gain.", "known_errors": "This method missed our own marks against measurements. In r²SCAN+rVV10, dimers' binding on metals had a median error of 47% (0.09 eV; always guessing the measured median gives 34%), too strong in 6 of 14, with the right sign in 10 of 11 changes over 0.1 eV. Lone atoms' binding, nearly all on metals, had a median error of 26% (0.53 eV; always guessing the measured median gives 15%), too strong in 21 of 26, with the right sign in 48 of 62 changes over 0.1 eV. Whether the flat cluster of six is the lower gave the observed wetting in 50 of 59 pairs, and wrongly said 'wets' in 9 and 'does not wet' in 0, while guessing that metals alone are wetted gets 50. No nitride, silica or passivated face was among these. A search of twice the effort from another seed, on 25 random pairs of this sort, ended over 0.1 eV lower for 8 of 129 structures and as much higher for 1 (by at most 1.2 eV, or 11% of that one's binding against free atoms). It found 6 forms that the first hadn't, and missed 3. With a denser mesh (and a metal one layer thicker) or a wider sheet, the binding per atom of 12 clusters of four against free atoms moved by at most 0.09 eV (2%). Heaped less flat moved by at most 0.11 eV (10% of its mean size), but for one case whose new search missed the lowest heap, by 2.0 eV.", "note": "Its flat form's atoms differ in height by 1.2 Å, so that form isn't a level layer.", "energies_eV": {"heaped less flat, for the whole cluster (positive if flat is lower)": {"r²SCAN+rVV10": 0.27, "PBEsol": 0.28, "rev-vdW-DF2": 0.27}, "binding per atom, against lone adatoms": {"r²SCAN+rVV10": 1.19, "PBEsol": 1.31, "rev-vdW-DF2": 1.15}, "binding of the last atom, against a lone adatom": {"r²SCAN+rVV10": 1.26, "PBEsol": 1.28, "rev-vdW-DF2": 1.12}, "energy per atom over the bulk metal": {"r²SCAN+rVV10": 1.1, "PBEsol": 1.11, "rev-vdW-DF2": 0.96}, "binding per atom, against free atoms": {"r²SCAN+rVV10": 2.08, "PBEsol": 1.98, "rev-vdW-DF2": 1.81}, "binding against two clusters, of 3 and 2 atoms": {"r²SCAN+rVV10": 1.33, "PBEsol": 1.24, "rev-vdW-DF2": 1.06}}, "agreement_on_the_sign": {"heaped less flat, for the whole cluster (positive if flat is lower)": "all 3 methods agree", "binding per atom, against lone adatoms": "all 3 methods agree"}, "structures_in_r²SCAN+rVV10": {"surface_cell_ang": [[12.58, 0.0], [-6.29, 10.89]], "flat": {"shape": "three-dimensional", "raised_atoms": 0, "distances_between_neighbours_ang": [2.7, 2.7, 2.72, 2.73, 2.73, 2.78, 2.87], "each_atom's_nearest_in_the_slab_ang": ["Al 2.61", "O 2.64, Al 3.03", "Al 2.65", "O 2.40, O 2.47, O 2.55", "O 2.44, O 2.53, O 2.64"], "heights_over_the_clean_slab's_highest_atom_but_H_ang": [2.98, 2.25, 2.98, 1.78, 1.86], "largest_move_of_a_slab_atom_but_H_ang": 0.49, "bader_charge_e": 0.06, "atoms'_Hirshfeld_moments_muB": [0.0, 0.2, 0.1, 0.1, 0.1], "moment_of_the_cell_muB": 1.0, "highest_filled_and_lowest_empty_level_on_the_mesh_from_the_vacuum_eV": [-4.28, -3.57], "binding_within_the_cluster_lifted_off_and_frozen_eV": 6.73, "binding_of_that_frozen_cluster_to_the_slab_eV": 3.64, "distance_to_its_periodic_image_ang": 7.6, "atoms_from_its_middle_ang": ["Ag 1.20 -2.40 0.61", "Ag -0.86 -0.78 -0.12", "Ag 0.10 1.72 0.61", "Ag -2.31 1.49 -0.59", "Ag 1.88 -0.03 -0.51"], "nearest_slab_atoms_ang": ["O -3.42 0.61 -2.54", "O 1.04 -0.96 -2.60", "O -2.51 3.02 -2.51", "O 1.95 1.49 -2.53", "O -0.83 1.05 -2.61", "Al 1.30 -2.57 -1.99", "O -1.59 -1.57 -2.53", "O 3.58 -0.51 -2.47", "Al 0.41 2.10 -1.99", "Al -3.15 -1.03 -2.09", "Al -2.23 1.56 -3.74", "Al 2.19 0.01 -3.73", "Al -0.47 -0.50 -3.45"]}, "heaped": {"shape": "three-dimensional", "raised_atoms": 1, "distances_between_neighbours_ang": [2.66, 2.67, 2.73, 2.74, 2.74, 2.77, 2.87, 3.05, 3.51], "each_atom's_nearest_in_the_slab_ang": ["O 2.33, O 2.66, O 2.67", "O 4.30", "O 2.59, Al 2.72", "O 2.42, O 2.48", "Al 2.57"], "heights_over_the_clean_slab's_highest_atom_but_H_ang": [1.86, 4.04, 2.36, 1.85, 2.99], "largest_move_of_a_slab_atom_but_H_ang": 0.71, "bader_charge_e": 0.12, "atoms'_Hirshfeld_moments_muB": [0.1, 0.2, 0.3, 0.1, 0.0], "moment_of_the_cell_muB": 1.0, "highest_filled_and_lowest_empty_level_on_the_mesh_from_the_vacuum_eV": [-4.06, -3.26], "binding_within_the_cluster_lifted_off_and_frozen_eV": 6.41, "binding_of_that_frozen_cluster_to_the_slab_eV": 3.69, "distance_to_its_periodic_image_ang": 8.1, "atoms_from_its_middle_ang": ["Ag -0.57 -2.14 -0.76", "Ag -0.72 -0.62 1.42", "Ag 1.43 -0.35 -0.26", "Ag -1.12 0.86 -0.77", "Ag 0.98 2.26 0.37"], "nearest_slab_atoms_ang": ["O -0.81 -1.14 -2.85", "O -0.01 1.49 -2.82", "O -2.59 1.06 -2.76", "Al 1.26 2.52 -2.17", "O 1.87 -0.51 -2.81", "O 0.86 -3.15 -2.76", "O -1.71 -3.57 -2.71", "Al 2.14 -2.12 -2.20", "Al -2.40 -0.58 -3.32", "Al -0.50 -2.64 -3.94", "O -1.68 3.50 -2.73", "Al -1.43 2.05 -3.91", "Al 0.38 -0.05 -3.66"]}}, "lone_adatom": {"binding_against_the_free_atom_eV": {"r²SCAN+rVV10": 0.89, "PBEsol": 0.67, "rev-vdW-DF2": 0.65}, "in_r²SCAN+rVV10": {"each_atom's_nearest_in_the_slab_ang": ["O 2.46, O 2.50, Al 2.63"], "heights_over_the_clean_slab's_highest_atom_but_H_ang": [1.96], "largest_move_of_a_slab_atom_but_H_ang": 0.31, "bader_charge_e": 0.03, "atoms'_Hirshfeld_moments_muB": [0.6], "moment_of_the_cell_muB": 1.0, "highest_filled_and_lowest_empty_level_on_the_mesh_from_the_vacuum_eV": [-4.59, -3.28]}}, "free_atom's_unpaired_electrons": {"r²SCAN+rVV10": 1.0, "PBEsol": 1.0, "rev-vdW-DF2": 1.0, "HSE06+D3(BJ)": 1.0}, "bulk_metal_cohesive_energy_eV": {"r²SCAN+rVV10": 3.17, "PBEsol": 3.09, "rev-vdW-DF2": 2.77}, "clean_slab_in_r²SCAN+rVV10": {"band_edges_from_the_vacuum_on_a_3x3_mesh_through_Gamma_eV": [-6.64, -1.28]}, "other_runs": "Those of the lone adatom, the clean slab and the other references are in this pair's record of two atoms, and each smaller cluster's in its own.", "run_times": ["relaxations with a learned potential, and not DFT, 5 runs (145 atoms): 1 to 24 s each on one shared H100.", "search for a cluster's structures on the learned potential PET-MAD-S v1.6.0 (145 atoms): 932 s on 8 vCPUs (AMD EPYC).", "search for a cluster's structures on the learned potential PET-OMat-S v1.0.0 (145 atoms): 920 s on 8 vCPUs (AMD EPYC).", "r²SCAN+rVV10 points of a first look at a cluster, in the DFT code, 8 runs (145 atoms): 79 to 187 s each on 8 vCPUs (AMD EPYC, Intel Xeon).", "r²SCAN+rVV10 points of a first look at a cluster (first steps chosen on PET-OMat-S v1.0.0, corrected to them), in the DFT code, 9 runs (145 atoms): 89 to 357 s each on 8 vCPUs (AMD EPYC, Intel Xeon).", "r²SCAN+rVV10 points of a first look at a cluster (first steps chosen on PET-MAD-S v1.6.0, corrected to them), in the DFT code, 6 runs (145 atoms): 93 to 299 s each on 8 vCPUs (AMD EPYC, Intel Xeon).", "r²SCAN+rVV10 points that relax a cluster, in the DFT code, 3 runs (145 atoms): 80 to 163 s each on 8 vCPUs (AMD EPYC, Intel Xeon).", "r²SCAN+rVV10 points that relax a cluster (first steps chosen on PET-MAD-S v1.6.0, corrected to them), in the DFT code, 2 runs (145 atoms): 334 to 380 s each on 8 vCPUs (AMD EPYC).", "r²SCAN+rVV10 points that relax a cluster (first steps chosen on PET-OMat-S v1.0.0, corrected to them), in the DFT code, 2 runs (145 atoms): 298 to 463 s each on 8 vCPUs (AMD EPYC).", "r²SCAN+rVV10 points that relax a cluster, with the search for lower states, in the DFT code, 2 runs (145 atoms): 475 to 956 s each on 16 vCPUs (AMD EPYC, Intel Xeon).", "r²SCAN+rVV10 points that relax a cluster, with the search for lower states (first steps chosen on PET-MAD-S v1.6.0, corrected to them), in the DFT code (145 atoms): 621 s on 16 vCPUs (AMD EPYC).", "PBEsol points that relax a cluster, with the search for lower states, in the DFT code (145 atoms): 231 s on 16 vCPUs (AMD EPYC).", "rev-vdW-DF2 points that relax a cluster, with the search for lower states, in the DFT code (145 atoms): 274 s on 16 vCPUs (AMD EPYC).", "r²SCAN+rVV10 single points of a cluster lifted off its slab, with the search for lower states, in the DFT code, 2 runs (5 atoms): 58 to 98 s each on 8 vCPUs (AMD EPYC).", "PBEsol points that relax a cluster, with the search for lower states (first steps chosen on PET-MAD-S v1.6.0, corrected to them), in the DFT code (145 atoms): 415 s on 16 vCPUs (Intel Xeon).", "rev-vdW-DF2 points that relax a cluster, with the search for lower states (first steps chosen on PET-MAD-S v1.6.0, corrected to them), in the DFT code (145 atoms): 496 s on 16 vCPUs (Intel Xeon)."]}